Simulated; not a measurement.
{"reaction": "WOF4 + N2H4 → W(NH2NH)(OH)F4", "what": "Addition in the gas: the H–NH2NH bond of N2H4 adds across W=O, with NH2NH going to W.", "about": "One reaction of two uncharged molecules in the gas. The first is a precursor for atomic layer or chemical vapour deposition, a fragment of one or the product of its earlier exchanges, and the other a co-reactant, etchant, by-product or radical that it may meet. Such reactions run where doses overlap, and are only analogues of those on a surface. The reaction was listed by rule, so the same pair may react faster in another way, and its molecules may never have been made. Each is taken as a monomer, though some, such as BH3 and many of Al's, dimerise. Formulas show which atoms are joined, and no multiple bonds.", "method": {"program": "PySCF 2.15.1, in Gaussian basis sets with density fitting. Elements beyond Kr have scalar-relativistic core potentials, and lighter ones no relativity.", "search": "The learned potential OrbMol-v2 searched each molecule's shapes, conformers and spins. It sought the path from random guesses with the bonds half made, and by drawing the free molecules together, and followed each saddle down on both sides. Isomers of one complex are taken to interconvert freely.", "structures": "The lowest few forms of each molecule and the lowest path's saddles were relaxed in ωB97X-D3(BJ), in def2-TZVP with def2-SVP on C and H. So were that path's intermediates, and the reactants' complex and the deepest one where the potential binds them by over 34 kJ/mol, in one whole spin. That functional also gave the harmonic vibrations (by finite differences), the dipoles, the Mayer bond orders and the Hirshfeld charges, whose free atoms are spherical, spin-restricted Hartree–Fock ones.", "energies": "Single points on those structures in def2-TZVPD, with no counterpoise correction. ωB97M-V is the main method, and each molecule has the spin that is lowest in it. Open shells are unrestricted, and so is a singlet saddle, pair's complex or molecule with a partly filled d shell, where ωB97X-D3(BJ) finds that lower. Those states were tested for stability only in that functional, from which the others start. The d⁰ molecules of Cr, Ru and Os were tested too, unless a doubt says otherwise, but are taken as open shells only where all four functionals prefer that by 8 kJ/mol or more, since exact exchange favours it. Other singlet molecules are restricted and untested. r²SCAN has no exact exchange, and usually puts barriers too low. Spin–orbit coupling is left out, but for the levels of free O, OH and halogen atoms, which are from separate first-order PBE0 runs in our DFT code.", "CCSD(T)": "On restricted Hartree–Fock orbitals with a frozen core, in def2-TZVPP, plus MP2's change on going to def2-QZVPP. It isn't extrapolated to a complete basis. Transition metals' outer s and p shells, and the d shells of Ga to Br and In to I, are correlated in these valence bases with no counterpoise correction, which overbinds their saddles and complexes (by up to 26 kJ/mol, or 39%, in a few tests in MP2).", "thermal_terms": "Ideal gases at 1 bar, of rigid rotors with unscaled harmonic vibrations, each in one conformer. The entropy of modes under about 100 cm⁻¹ is damped by Grimme's formula. All the methods share these terms.", "rates": "Transition-state theory from the free reactants over each saddle, with Eckart's tunnelling. That is in series with their meeting, as hard spheres 5 Å across, and with the products' parting, by detailed balance with such a meeting (or for a single product, with its falling apart at kT/h). They're forward rates, in the limit of high pressure, with any complex in a steady state. An error of 10 kJ/mol changes one eightfold at 300 °C. The shared entropies' error can be tenfold too, and isn't in the spread."}, "known_errors": ["Against measurements on small molecules, ωB97M-V missed three of our five marks. Its reaction enthalpies are off by 7 kJ/mol on average (8%) in 27 cases with no transition metal, which passed, and by 20 (24%) in 14 with one, which missed. Its 16 rates of abstraction are off threefold on average, which passed. Its 12 other rates are off twentyfold, and their changes between like cases by 106%, which missed. The worst are its only two of transition metals: Ti(NMe2)4 with NH3 is ten million times too slow, for no known reason, and Fe(CO)4 with H2, which changes spin, 20,000 times too fast. Its 20 activation energies are off by 7 kJ/mol (42%), which missed. In that order CCSD(T), which lacks that Ti case, is off by 6%, 16%, elevenfold, eightfold and 21%. Four more cases have no calculated rate. Nearly all the rates are of silanes and germanes, and none is of Mo, W, Ru, Rh or Ir, nor of an exchange between centres, a silylation, an addition to an oxo or a transfer of O.", "In 47 random cases with a rate, most of them small, a separate search from other random starts gave one over ten times higher in 1 (2%), by 300,000 times, and over ten times lower in 2.", "DFT refines only the potential's lowest saddle for a stage, unless that fails. "], "molecules": {"WOF4": {"spin": "singlet", "charges_e": ["W +1.01"], "dipole_D": 0.39, "symmetry_number": 4}, "N2H4": {"spin": "singlet", "reacting_bonds": ["H–N 1.02 Å, order 0.99"], "dipole_D": 2.04, "symmetry_number": 2}, "W(NH2NH)(OH)F4": {"search": "This form is from a further search, which started from a minimum that was met in seeking a path to it. It's 7 kJ/mol under the first search's in ωB97M-V, from which the path was sought.", "spin": "singlet", "reacting_bonds": ["W–N 1.98 Å, order 1.00; summed over that group's 2 donor atoms, 1.58", "H–O 0.97 Å, order 0.94"], "charges_e": ["W +0.82"], "dipole_D": 5.19, "symmetry_number": 1}}, "the_parted_bond_in_the_product": "H–N 3.37 Å, order 0.00", "reaction_enthalpy_at_298_K_kJ_mol": {"ωB97M-V": -33.9, "PW6B95-D3(BJ)": -36.9, "PBE0-D3(BJ)": -36.3, "r²SCAN-D4": -44.6, "CCSD(T)": -22.9, "range": "21.7 kJ/mol, 62% of their mean size", "signs": "agree"}, "of_which_zero_point_kJ_mol": 6.2, "reaction_entropy_at_298_K_J_mol_K": -169.4, "ωB97M-V_reaction_free_energy_at_1_bar_kJ_mol": {"100 °C": 29.3, "200 °C": 46.0, "300 °C": 62.3, "400 °C": 78.3}, "paths": [{"whole_spin": "singlet", "tries": 240, "path": "The lowest found. A lower one may exist.", "stages": [{"saddle_between": "the reactants' complex and the product, by descents in DFT", "imaginary_mode_cm-1": "1586i", "enthalpy_over_the_free_reactants_at_298_K_kJ_mol": {"ωB97M-V": 41.0, "PW6B95-D3(BJ)": 33.2, "PBE0-D3(BJ)": 29.6, "r²SCAN-D4": 17.9, "CCSD(T)": 43.8, "range": "25.9 kJ/mol, 78% of their mean size", "signs": "agree"}, "of_which_zero_point_kJ_mol": -2.3, "entropy_at_298_K_J_mol_K": -183.0, "parting": ["H–N 1.33 Å, order 0.38"], "forming": ["W–N 2.17 Å, order 0.67; summed over that group's 2 donor atoms, 1.21", "H–O 1.20 Å, order 0.52"], "charge_on_the_first_reactants_atoms_e": -0.37, "structure_Å": "W 0.00 0.00 0.00; F 1.51 0.69 0.82; F -0.67 1.28 -1.23; F 1.27 -0.33 -1.36; F -0.83 0.98 1.38; O -0.02 -1.64 0.71; N -2.08 -0.58 -0.40; H -2.65 -1.13 0.23; H -2.60 0.15 -0.88; N -1.21 -1.33 -1.21; H -0.58 -2.03 -0.28; H -1.37 -1.23 -2.21"}], "lowest_complexes_found": [{"what": "the reactants' complex", "enthalpy_over_the_free_reactants_at_298_K_kJ_mol": {"signs": "agree"}, "entropy_at_298_K_J_mol_K": -152.0, "parting": ["H–N 1.02 Å, order 0.98"], "forming": ["W–N 2.23 Å, order 0.55; summed over that group's 2 donor atoms, 0.59", "H–O 2.42 Å, order 0.00"], "charge_on_the_first_reactants_atoms_e": -0.33}]}], "rates": {"°C": [100, 200, 300, 400], "log10_rate_constant_cm3_per_molecule_and_s": {"ωB97M-V": [-20.9, -19.8, -19.0, -18.3], "PW6B95-D3(BJ)": [-19.8, -18.9, -18.3, -17.7], "PBE0-D3(BJ)": [-19.3, -18.6, -17.9, -17.5], "r²SCAN-D4": [-17.8, -17.3, -16.9, -16.6], "CCSD(T)": [-21.3, -20.1, -19.2, -18.6], "range": [3.5, 2.8, 2.3, 2.0]}, "ωB97M-V_log10_chance_per_collision": [-11.5, -10.5, -9.7, -9.1], "ωB97M-V_limited_at_300_°C_by": "a saddle", "ωB97M-V_tunnelling_factor_at_the_highest_saddle": [6.5, 3.0, 2.1, 1.7]}, "doubts": ["A single product has to lose its energy in collisions, so at a reactor's low pressure the rate can be far lower, or the product may fall apart in another way."], "run_times": ["search over shapes, conformers and spins, with the learned potential OrbMol-v2, 3 runs (6 to 12 atoms): 16 to 43 s each on 4 vCPUs (AMD EPYC, Intel Xeon).", "ωB97X-D3(BJ) relaxations and vibrations, and single points in four functionals, in PySCF, 3 runs (6 to 12 atoms): 185 to 1,115 s each on 8 vCPUs (AMD EPYC).", "ωB97X-D3(BJ) relaxations and vibrations, and single points in four functionals, in PySCF (6 atoms): 35 s on 4 vCPUs (AMD EPYC).", "search for a reaction's path, with the learned potential OrbMol-v2, 2 runs (12 atoms): 237 to 607 s each on 16 vCPUs (AMD EPYC).", "ωB97X-D3(BJ) saddle search and vibrations, and single points in four functionals, in PySCF (12 atoms): 1,290 s on 8 vCPUs (AMD EPYC).", "ωB97X-D3(BJ) relaxation of a complex, its vibrations, and single points in four functionals, in PySCF (12 atoms): 836 s on 8 vCPUs (AMD EPYC).", "CCSD(T) in a triple-zeta basis, and MP2 in that and a quadruple-zeta one, in PySCF, 2 runs (12 atoms): 2,160 to 3,218 s each on 16 vCPUs (AMD EPYC).", "CCSD(T) in a triple-zeta basis, and MP2 in that and a quadruple-zeta one, in PySCF (6 atoms): 486 s on 8 vCPUs (AMD EPYC).", "CCSD(T) in a triple-zeta basis, and MP2 in that and a quadruple-zeta one, in PySCF (6 atoms): 22 s on 4 vCPUs (AMD EPYC)."]}